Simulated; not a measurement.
{"formula": "K4SrP2S8", "space_group": "Ibam", "property": "band gap", "method": {"name": "HSE06, without phonons or spin–orbit coupling, but for the values that name the coupling", "program": "dft", "known_error": "In our tests on crystals other than halides to which it gave 4 to 6 eV, HSE06 missed 14 measured band gaps by 0.4 eV on average, nearly always too narrow, and 28 edges of absorption by as much, either way."}, "notes": ["HSE06's band edges were sought on its k-mesh, at points where the ground state's bands lie at or near their edges, and where its own levels pointed to a narrower gap. So a place that symmetry doesn't fix is usually taken from those bands, and is only rough.", "Coordinates of k are in the reciprocal axes of the conventional cell."], "values": {"band_gap_eV": 4.04, "gap_type": "indirect", "valence_top_at": "near k = (0, 0.67, 0)", "conduction_bottom_at": "Γ", "least_direct_gap_eV": 4.09, "least_direct_gap_at": "Γ", "band_gap_with_spin_orbit_eV": 4.04}, "structure": {"cell": {"a": 8.764, "b": 18.059, "c": 9.697}, "sites": [["K", "8g", 0, 0.244, 0.25], ["K", "8j", 0.1246, 0.4179, 0], ["Sr", "4a", 0, 0, 0.25], ["P", "8j", 0.207, 0.1298, 0], ["S", "8j", 0.0233, 0.8932, 0], ["S", "8j", 0.2468, 0.2405, 0], ["S", "16k", 0.1987, 0.4185, 0.3299]], "relaxed_in": "r²SCAN+rVV10", "starting_structure": "a guess, made by putting other elements into another crystal's structure, and relaxing or resizing it with learned potentials"}, "ground_state": {"method": "r²SCAN+rVV10", "program": "dft", "energy_above_hull_meV_per_atom": 0, "band_gap_eV": 3.3, "magnetic_order": "none"}, "notes_on_the_results": {"notes": ["At their nearest, the two edges' k-points lie 0.23 Å⁻¹ apart.", "Spin–orbit coupling doesn't change the gap in r²SCAN on this structure, and so is taken not to change HSE06's."]}, "run_times": {"this_property": ["HSE06 single point with band energies (30 atoms, 9 k-points, bands at 8 k-points): 52 s on 16 vCPUs (Intel Xeon).", "r²SCAN single point (30 atoms, 16 k-points): 11 s on 4 vCPUs (Intel Xeon).", "r²SCAN single point (30 atoms, 48 k-points): 10 s on 16 vCPUs (Intel Xeon).", "r²SCAN single point with band energies, 3 runs (30 atoms, 16 k-points): from 12 s (bands at 8 k-points) to 29 s (bands at 46 k-points) on 16 vCPUs (Intel Xeon), summing to 62 s.", "r²SCAN+SOC single point with band energies (30 atoms, 16 k-points, with a search for the band edges over many further k-points): 48 s on 16 vCPUs (Intel Xeon).", "Together these used 47 vCPU-minutes.", "Of these, the runs added for a study of the band edges with spin–orbit coupling (methods run: r²SCAN, r²SCAN+SOC) used 33 vCPU-minutes.", "A calculation may also rest on runs that weren't added for it."]}}